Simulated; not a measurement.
{"series": "Ordered monolayers: R = butyl; bare CoSi₂(111), ending in a Si–Co–Si trilayer; 4.10 molecules per nm²", "what_changes": "the head", "about": "These values are gathered from the members' own records, and the series may have further members that aren't given here. A pair of members is compared in the methods that have both. The methods disagree on it if two put it in opposite orders, each by more than any stated margin, and it's otherwise too close to tell if one is within that margin. Signs are counted likewise. A percentage is null where the mean size is within the margin. Agreement between methods doesn't show that they're right.", "quantities": [{"quantity": "the energy of the equation, per molecule, in eV", "methods_and_checks": ["Plane-wave PAW DFT in VASP 6.6.1, at 0 K with no vibrations. rev-vdW-DF2 relaxed the structures, and r²SCAN+rVV10, optB88-vdW and BEEF-vdW are single points on those. These calculations missed our marks against measured monolayers, as their changes of work function are off by 69 to 87%, mostly too negative, and their energies are unchecked. A second, harder search of 55 random layers found a packing over 0.1 eV lower for 3 of them, by up to 0.3 eV (16%). It moved their changes of work function, which depend strongly on the packing, by about 0.14 eV (12%) on average, and by up to 1.6 eV."], "members": [{"member": "R–COOH → RCOO* + ½ H₂", "rev-vdW-DF2": -1.53, "r²SCAN+rVV10": -1.76, "optB88-vdW": -1.64, "BEEF-vdW": -1.26}, {"member": "R–NH₂ → RNH₂*", "note": "Not every molecule has a bond to the face, going by distances.", "rev-vdW-DF2": -1.04, "r²SCAN+rVV10": -1.14, "optB88-vdW": -1.12, "BEEF-vdW": -0.81}, {"member": "R–PO(OH)₂ → RPO₃H* + ½ H₂", "note": "Another packing fell 0.31 eV a molecule lower in rev-vdW-DF2, as an acidic H went to a metal atom, or came free, so this layer may not last.", "rev-vdW-DF2": -2.27, "r²SCAN+rVV10": -2.52, "optB88-vdW": -2.42, "BEEF-vdW": -1.94}, {"member": "R–SH → RS* + ½ H₂", "rev-vdW-DF2": -1.57, "r²SCAN+rVV10": -1.73, "optB88-vdW": -1.59, "BEEF-vdW": -1.22}], "agreement": {"margin": 0.1, "all methods": {"on_each_member's_sign": {"agree": 4, "disagree": 0}, "on_each_pair's_order": {"agree": 5, "disagree": 0, "too_close_to_tell": 1}}, "r²SCAN+rVV10 against rev-vdW-DF2": {"on_each_member's_sign": {"agree": 4, "disagree": 0}, "on_each_pair's_order": {"agree": 5, "disagree": 0, "too_close_to_tell": 1}, "mean_difference": -0.185, "mean_absolute_difference_as_percent_of_the_mean_size": 11.5, "mean_absolute_difference_in_changes_between_members_as_percent_of_their_mean_size": 13.9}, "optB88-vdW against rev-vdW-DF2": {"on_each_member's_sign": {"agree": 4, "disagree": 0}, "on_each_pair's_order": {"agree": 5, "disagree": 0, "too_close_to_tell": 1}, "mean_difference": -0.09, "mean_absolute_difference_as_percent_of_the_mean_size": 5.6, "mean_absolute_difference_in_changes_between_members_as_percent_of_their_mean_size": 11.3}, "BEEF-vdW against rev-vdW-DF2": {"on_each_member's_sign": {"agree": 4, "disagree": 0}, "on_each_pair's_order": {"agree": 5, "disagree": 0, "too_close_to_tell": 1}, "mean_difference": 0.295, "mean_absolute_difference_as_percent_of_the_mean_size": 18.4, "mean_absolute_difference_in_changes_between_members_as_percent_of_their_mean_size": 11.3}}}, {"quantity": "the change of work function, in eV", "methods_and_checks": ["Plane-wave PAW DFT in VASP 6.6.1, at 0 K with no vibrations. rev-vdW-DF2 relaxed the structures, and r²SCAN+rVV10, optB88-vdW and BEEF-vdW are single points on those. These calculations missed our marks against measured monolayers, as their changes of work function are off by 69 to 87%, mostly too negative, and their energies are unchecked. A second, harder search of 55 random layers found a packing over 0.1 eV lower for 3 of them, by up to 0.3 eV (16%). It moved their changes of work function, which depend strongly on the packing, by about 0.14 eV (12%) on average, and by up to 1.6 eV."], "members": [{"member": "R–COOH → RCOO* + ½ H₂", "rev-vdW-DF2": -2.56, "r²SCAN+rVV10": -2.82, "optB88-vdW": -2.54, "BEEF-vdW": -2.53}, {"member": "R–NH₂ → RNH₂*", "note": "Not every molecule has a bond to the face, going by distances.", "rev-vdW-DF2": -2.35, "r²SCAN+rVV10": -2.46, "optB88-vdW": -2.36, "BEEF-vdW": -2.34}, {"member": "R–PO(OH)₂ → RPO₃H* + ½ H₂", "note": "Another packing fell 0.31 eV a molecule lower in rev-vdW-DF2, as an acidic H went to a metal atom, or came free, so this layer may not last.", "rev-vdW-DF2": -1.88, "r²SCAN+rVV10": -2.04, "optB88-vdW": -1.84, "BEEF-vdW": -1.85}, {"member": "R–SH → RS* + ½ H₂", "rev-vdW-DF2": -1.82, "r²SCAN+rVV10": -1.95, "optB88-vdW": -1.8, "BEEF-vdW": -1.77}], "agreement": {"margin": 0.3, "all methods": {"on_each_member's_sign": {"agree": 4, "disagree": 0}, "on_each_pair's_order": {"agree": 4, "disagree": 0, "too_close_to_tell": 2}}, "r²SCAN+rVV10 against rev-vdW-DF2": {"on_each_member's_sign": {"agree": 4, "disagree": 0}, "on_each_pair's_order": {"agree": 4, "disagree": 0, "too_close_to_tell": 2}, "mean_difference": -0.165, "mean_absolute_difference_as_percent_of_the_mean_size": 7.7, "mean_absolute_difference_in_changes_between_members_as_percent_of_their_mean_size": 17.8}, "optB88-vdW against rev-vdW-DF2": {"on_each_member's_sign": {"agree": 4, "disagree": 0}, "on_each_pair's_order": {"agree": 4, "disagree": 0, "too_close_to_tell": 2}, "mean_difference": 0.0175, "mean_absolute_difference_as_percent_of_the_mean_size": 1.0, "mean_absolute_difference_in_changes_between_members_as_percent_of_their_mean_size": 5.6}, "BEEF-vdW against rev-vdW-DF2": {"on_each_member's_sign": {"agree": 4, "disagree": 0}, "on_each_pair's_order": {"agree": 4, "disagree": 0, "too_close_to_tell": 2}, "mean_difference": 0.03, "mean_absolute_difference_as_percent_of_the_mean_size": 1.4, "mean_absolute_difference_in_changes_between_members_as_percent_of_their_mean_size": 4.5}}}]}